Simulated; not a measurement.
{"series": "Local modes of C_Si–N_i in silicon, by charge", "what_changes": "the charge", "about": "These values are gathered from the members' own records, and the series may have further members that aren't given here. A pair of members is compared in the methods that have both. The methods disagree on it if two put it in opposite orders, each by more than any stated margin, and it's otherwise too close to tell if one is within that margin. Signs are counted likewise. A percentage is null where the mean size is within the margin. Agreement between methods doesn't show that they're right.", "quantities": [{"quantity": "the harmonic wavenumber of the highest local vibrational mode of the defect's light atoms and their neighbours, in cm⁻¹", "methods_and_checks": ["Plane-wave PAW DFT in VASP, by finite displacements, in cells of 64 to 224 sites. Each method relaxes the defect itself, on one fixed lattice. A mode counts as local only outside the host's phonon bands, so a defect with none may still vibrate faster than one whose mode lies in a gap between them. Another method's value is for the mode that is highest in r²SCAN, though it may not be that method's own highest. It's r²SCAN's value times their ratio, which may be from a smaller cell or fewer k-points. A small v is a vacancy. For modes of heavier atoms, r²SCAN passed a check against 45 measured lines in semiconductors, with none in an oxide. It found no mode for one. Its harmonic values of the rest were 2.0% off on average and 9% at worst, and its changes between defects in one host were 8% off, with the right sign in 269 of the 270 that were over 3%. HSE06 was about 2% off, and PBEsol and RPBE 3 to 4% too low."], "members": [{"member": "-1", "note": "In r²SCAN it lies 143% above the host's phonon bands. The light atom with the largest share is N (81%), which is nearest to Si at 1.63 Å and Si at 1.64 Å.", "r²SCAN": 1263.0, "HSE06": 1272.0, "PBEsol": 1187.0, "RPBE": 1195.0}, {"member": "0", "note": "In r²SCAN it lies 66% above the host's phonon bands. The light atom with the largest share is N (74%), which is nearest to Si at 1.73 Å and Si at 1.78 Å.", "r²SCAN": 862.0, "HSE06": 874.0, "PBEsol": 844.0, "RPBE": 839.0}, {"member": "+1", "note": "In r²SCAN it lies 72% above the host's phonon bands. The light atom with the largest share is N (68%), which is nearest to Si at 1.69 Å and Si at 1.80 Å.", "r²SCAN": 894.0, "HSE06": 909.0, "PBEsol": 859.0, "RPBE": 860.0}], "agreement": {"margin": 10.0, "all methods": {"on_each_member's_sign": {"agree": 3, "disagree": 0}, "on_each_pair's_order": {"agree": 3, "disagree": 0}}, "HSE06 against r²SCAN": {"on_each_member's_sign": {"agree": 3, "disagree": 0}, "on_each_pair's_order": {"agree": 3, "disagree": 0}, "mean_difference": 12.0, "mean_absolute_difference_as_percent_of_the_mean_size": 1.2, "mean_absolute_difference_in_changes_between_members_as_percent_of_their_mean_size": 1.5}, "PBEsol against r²SCAN": {"on_each_member's_sign": {"agree": 3, "disagree": 0}, "on_each_pair's_order": {"agree": 3, "disagree": 0}, "mean_difference": -43.0, "mean_absolute_difference_as_percent_of_the_mean_size": 4.3, "mean_absolute_difference_in_changes_between_members_as_percent_of_their_mean_size": 14.5}, "RPBE against r²SCAN": {"on_each_member's_sign": {"agree": 3, "disagree": 0}, "on_each_pair's_order": {"agree": 3, "disagree": 0}, "mean_difference": -41.7, "mean_absolute_difference_as_percent_of_the_mean_size": 4.1, "mean_absolute_difference_in_changes_between_members_as_percent_of_their_mean_size": 11.2}}}]}